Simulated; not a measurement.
{"reaction": "Pt(CH3)2(CO)2 + HCl → PtH(CH3)2Cl(CO)2", "what": "Oxidative addition in the gas: the metal inserts into the Cl–H bond of HCl.", "about": "One reaction of two uncharged molecules in the gas. The first is a precursor for atomic layer or chemical vapour deposition, a fragment of one or the product of its earlier exchanges, and the other a co-reactant, etchant, by-product or radical that it may meet. Such reactions run where doses overlap, and are only analogues of those on a surface. The reaction was listed by rule, so the same pair may react faster in another way, and its molecules may never have been made. Each is taken as a monomer, though some, such as BH3 and many of Al's, dimerise. Formulas show which atoms are joined, and no multiple bonds.", "method": {"program": "PySCF 2.15.1, in Gaussian basis sets with density fitting. Elements beyond Kr have scalar-relativistic core potentials, and lighter ones no relativity.", "search": "The learned potential OrbMol-v2 searched each molecule's shapes, conformers and spins. It sought the path from random guesses with the bonds half made, and by drawing the free molecules together, and followed each saddle down on both sides. Isomers of one complex are taken to interconvert freely.", "structures": "The lowest few forms of each molecule and the lowest path's saddles were relaxed in ωB97X-D3(BJ), in def2-TZVP with def2-SVP on C and H. So were that path's intermediates, and the reactants' complex and the deepest one where the potential binds them by over 34 kJ/mol, in one whole spin. That functional also gave the harmonic vibrations (by finite differences), the dipoles, the Mayer bond orders and the Hirshfeld charges, whose free atoms are spherical, spin-restricted Hartree–Fock ones.", "energies": "Single points on those structures in def2-TZVPD, with no counterpoise correction. ωB97M-V is the main method, and each molecule has the spin that is lowest in it. Open shells are unrestricted, and so is a singlet saddle, pair's complex or molecule with a partly filled d shell, where ωB97X-D3(BJ) finds that lower. Those states were tested for stability only in that functional, from which the others start. The d⁰ molecules of Cr, Ru and Os were tested too, unless a doubt says otherwise, but are taken as open shells only where all four functionals prefer that by 8 kJ/mol or more, since exact exchange favours it. Other singlet molecules are restricted and untested. r²SCAN has no exact exchange, and usually puts barriers too low. Spin–orbit coupling is left out, but for the levels of free O, OH and halogen atoms, which are from separate first-order PBE0 runs in our DFT code.", "CCSD(T)": "On restricted Hartree–Fock orbitals with a frozen core, in def2-TZVPP, plus MP2's change on going to def2-QZVPP. It isn't extrapolated to a complete basis. Transition metals' outer s and p shells, and the d shells of Ga to Br and In to I, are correlated in these valence bases with no counterpoise correction, which overbinds their saddles and complexes (by up to 26 kJ/mol, or 39%, in a few tests in MP2).", "thermal_terms": "Ideal gases at 1 bar, of rigid rotors with unscaled harmonic vibrations, each in one conformer. The entropy of modes under about 100 cm⁻¹ is damped by Grimme's formula. All the methods share these terms.", "rates": "Transition-state theory from the free reactants over each saddle, with Eckart's tunnelling. That is in series with their meeting, as hard spheres 5 Å across, and with the products' parting, by detailed balance with such a meeting (or for a single product, with its falling apart at kT/h). They're forward rates, in the limit of high pressure, with any complex in a steady state. An error of 10 kJ/mol changes one eightfold at 300 °C. The shared entropies' error can be tenfold too, and isn't in the spread."}, "known_errors": ["Against measurements on small molecules, ωB97M-V missed three of our five marks. Its reaction enthalpies are off by 7 kJ/mol on average (8%) in 27 cases with no transition metal, which passed, and by 20 (24%) in 14 with one, which missed. Its 16 rates of abstraction are off threefold on average, which passed. Its 12 other rates are off twentyfold, and their changes between like cases by 106%, which missed. The worst are its only two of transition metals: Ti(NMe2)4 with NH3 is ten million times too slow, for no known reason, and Fe(CO)4 with H2, which changes spin, 20,000 times too fast. Its 20 activation energies are off by 7 kJ/mol (42%), which missed. In that order CCSD(T), which lacks that Ti case, is off by 6%, 16%, elevenfold, eightfold and 21%. Four more cases have no calculated rate. Nearly all the rates are of silanes and germanes, and none is of Mo, W, Ru, Rh or Ir, nor of an exchange between centres, a silylation, an addition to an oxo or a transfer of O.", "In 47 random cases with a rate, most of them small, a separate search from other random starts gave one over ten times higher in 1 (2%), by 300,000 times, and over ten times lower in 2.", "DFT refines only the potential's lowest saddle for a stage, unless that fails. "], "molecules": {"Pt(CH3)2(CO)2": {"spin": "singlet", "charges_e": ["Pt +0.27"], "dipole_D": 1.46, "symmetry_number": 2}, "HCl": {"spin": "singlet", "reacting_bonds": ["Cl–H 1.28 Å, order 0.99"], "charges_e": ["Cl -0.13"], "dipole_D": 1.26, "symmetry_number": 1}, "PtH(CH3)2Cl(CO)2": {"spin": "singlet", "reacting_bonds": ["Pt–Cl 2.43 Å, order 0.64", "Pt–H 1.56 Å, order 0.81"], "charges_e": ["Pt +0.42"], "dipole_D": 4.47, "symmetry_number": 1}}, "the_parted_bond_in_the_product": "Cl–H 3.98 Å, order 0.13", "reaction_enthalpy_at_298_K_kJ_mol": {"ωB97M-V": 18.5, "PW6B95-D3(BJ)": 28.9, "PBE0-D3(BJ)": 24.1, "r²SCAN-D4": 15.8, "CCSD(T)": 13.5, "range": "15.4 kJ/mol, 76% of their mean size", "signs": "agree"}, "of_which_zero_point_kJ_mol": 12.3, "reaction_entropy_at_298_K_J_mol_K": -142.7, "ωB97M-V_reaction_free_energy_at_1_bar_kJ_mol": {"100 °C": 72.1, "200 °C": 86.8, "300 °C": 101.5, "400 °C": 116.2}, "paths": [{"whole_spin": "singlet", "tries": 192, "path": "The lowest found. A lower one may exist.", "stages": [{"saddle_between": "the reactants' complex and the product, by descents in DFT", "imaginary_mode_cm-1": "835i", "enthalpy_over_the_free_reactants_at_298_K_kJ_mol": {"ωB97M-V": 168.1, "PW6B95-D3(BJ)": 167.2, "PBE0-D3(BJ)": 155.3, "r²SCAN-D4": 139.0, "CCSD(T)": 159.6, "range": "29.1 kJ/mol, 18% of their mean size", "signs": "agree"}, "of_which_zero_point_kJ_mol": 2.5, "entropy_at_298_K_J_mol_K": -145.8, "parting": ["Cl–H 1.81 Å, order 0.35"], "forming": ["Pt–Cl 2.51 Å, order 0.49", "Pt–H 1.63 Å, order 0.54"], "charge_on_the_first_reactants_atoms_e": 0.23, "structure_Å": "Pt 0.00 0.00 0.00; C -0.73 1.12 -1.70; H -1.71 1.59 -1.54; H 0.00 1.90 -1.97; H -0.81 0.41 -2.53; C 1.80 0.05 -1.06; H 2.21 1.07 -1.10; H 1.57 -0.29 -2.08; H 2.53 -0.63 -0.61; C 0.98 0.68 1.46; O 1.59 1.17 2.29; C -1.88 0.07 0.73; O -2.95 0.13 1.07; Cl -0.47 -2.25 -1.01; H 0.25 -1.53 0.49"}]}], "rates": {"°C": [100, 200, 300, 400], "log10_rate_constant_cm3_per_molecule_and_s": {"ωB97M-V": [-37.3, -32.3, -28.9, -26.5], "PW6B95-D3(BJ)": [-37.2, -32.2, -28.8, -26.5], "PBE0-D3(BJ)": [-35.6, -30.9, -27.7, -25.5], "r²SCAN-D4": [-33.3, -29.1, -26.3, -24.3], "CCSD(T)": [-36.2, -31.3, -28.1, -25.9], "range": [4.0, 3.2, 2.6, 2.2]}, "ωB97M-V_log10_chance_per_collision": [-27.9, -22.9, -19.6, -17.2], "ωB97M-V_limited_at_300_°C_by": "a saddle", "ωB97M-V_tunnelling_factor_at_the_highest_saddle": [1.6, 1.3, 1.2, 1.2]}, "doubts": ["A single product has to lose its energy in collisions, so at a reactor's low pressure the rate can be far lower, or the product may fall apart in another way.", "Some of these results are doubtful; see the notes after them."], "notes_on_the_results": {"doubts": ["The product's values are for its lowest isomer, whose new ligands are 176° apart. The path may end in a higher isomer that has them side by side, and no way between the two was sought."]}, "run_times": ["search over shapes, conformers and spins, with the learned potential OrbMol-v2, 3 runs (2 to 15 atoms): 10 to 83 s each on 4 vCPUs (AMD EPYC).", "ωB97X-D3(BJ) relaxations and vibrations, and single points in four functionals, in PySCF, 2 runs (13 to 15 atoms): 477 to 883 s each on 8 vCPUs (AMD EPYC).", "ωB97X-D3(BJ) relaxations and vibrations, and single points in four functionals, in PySCF (2 atoms): 8 s on 4 vCPUs (AMD EPYC).", "search for a reaction's path, with the learned potential OrbMol-v2, 2 runs (15 atoms): 465 to 706 s each on 16 vCPUs (AMD EPYC).", "ωB97X-D3(BJ) saddle search and vibrations, and single points in four functionals, in PySCF (15 atoms): 1,668 s on 8 vCPUs (AMD EPYC).", "CCSD(T) in a triple-zeta basis, and MP2 in that and a quadruple-zeta one, in PySCF, 2 runs (15 atoms): 2,061 to 2,605 s each on 32 vCPUs (AMD EPYC, Intel Xeon).", "CCSD(T) in a triple-zeta basis, and MP2 in that and a quadruple-zeta one, in PySCF (13 atoms): 2,012 s on 16 vCPUs (Intel Xeon).", "CCSD(T) in a triple-zeta basis, and MP2 in that and a quadruple-zeta one, in PySCF (2 atoms): 4 s on 4 vCPUs (AMD EPYC)."]}